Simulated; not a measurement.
{"reaction": "SnCl4 + BBr3 → SnBrCl3 + BBr2Cl", "what": "Exchange of ligands in the gas: Cl on Sn changes places with Br on the B of BBr3.", "about": "One reaction of two uncharged molecules in the gas. The first is a precursor for atomic layer or chemical vapour deposition, a fragment of one or the product of its earlier exchanges, and the other a co-reactant, etchant, by-product or radical that it may meet. Such reactions run where doses overlap, and are only analogues of those on a surface. The reaction was listed by rule, so the same pair may react faster in another way, and its molecules may never have been made. Each is taken as a monomer, though some, such as BH3 and many of Al's, dimerise. Formulas show which atoms are joined, and no multiple bonds.", "method": {"program": "PySCF 2.15.1, in Gaussian basis sets with density fitting. Elements beyond Kr have scalar-relativistic core potentials, and lighter ones no relativity.", "search": "The learned potential OrbMol-v2 searched each molecule's shapes, conformers and spins. It sought the path from random guesses with the bonds half made, and by drawing the free molecules together, and followed each saddle down on both sides. Isomers of one complex are taken to interconvert freely.", "structures": "The lowest few forms of each molecule and the lowest path's saddles were relaxed in ωB97X-D3(BJ), in def2-TZVP with def2-SVP on C and H. So were that path's intermediates, and the reactants' complex and the deepest one where the potential binds them by over 34 kJ/mol, in one whole spin. That functional also gave the harmonic vibrations (by finite differences), the dipoles, the Mayer bond orders and the Hirshfeld charges, whose free atoms are spherical, spin-restricted Hartree–Fock ones.", "energies": "Single points on those structures in def2-TZVPD, with no counterpoise correction. ωB97M-V is the main method, and each molecule has the spin that is lowest in it. Open shells are unrestricted, and so is a singlet saddle, pair's complex or molecule with a partly filled d shell, where ωB97X-D3(BJ) finds that lower. Those states were tested for stability only in that functional, from which the others start. The d⁰ molecules of Cr, Ru and Os were tested too, unless a doubt says otherwise, but are taken as open shells only where all four functionals prefer that by 8 kJ/mol or more, since exact exchange favours it. Other singlet molecules are restricted and untested. r²SCAN has no exact exchange, and usually puts barriers too low. Spin–orbit coupling is left out, but for the levels of free O, OH and halogen atoms, which are from separate first-order PBE0 runs in our DFT code.", "CCSD(T)": "On restricted Hartree–Fock orbitals with a frozen core, in def2-TZVPP, plus MP2's change on going to def2-QZVPP. It isn't extrapolated to a complete basis. Transition metals' outer s and p shells, and the d shells of Ga to Br and In to I, are correlated in these valence bases with no counterpoise correction, which overbinds their saddles and complexes (by up to 26 kJ/mol, or 39%, in a few tests in MP2).", "thermal_terms": "Ideal gases at 1 bar, of rigid rotors with unscaled harmonic vibrations, each in one conformer. The entropy of modes under about 100 cm⁻¹ is damped by Grimme's formula. All the methods share these terms.", "rates": "Transition-state theory from the free reactants over each saddle, with Eckart's tunnelling. That is in series with their meeting, as hard spheres 5 Å across, and with the products' parting, by detailed balance with such a meeting (or for a single product, with its falling apart at kT/h). They're forward rates, in the limit of high pressure, with any complex in a steady state. An error of 10 kJ/mol changes one eightfold at 300 °C. The shared entropies' error can be tenfold too, and isn't in the spread."}, "known_errors": ["Against measurements on small molecules, ωB97M-V missed three of our five marks. Its reaction enthalpies are off by 7 kJ/mol on average (8%) in 27 cases with no transition metal, which passed, and by 20 (24%) in 14 with one, which missed. Its 16 rates of abstraction are off threefold on average, which passed. Its 12 other rates are off twentyfold, and their changes between like cases by 106%, which missed. The worst are its only two of transition metals: Ti(NMe2)4 with NH3 is ten million times too slow, for no known reason, and Fe(CO)4 with H2, which changes spin, 20,000 times too fast. Its 20 activation energies are off by 7 kJ/mol (42%), which missed. In that order CCSD(T), which lacks that Ti case, is off by 6%, 16%, elevenfold, eightfold and 21%. Four more cases have no calculated rate. Nearly all the rates are of silanes and germanes, and none is of Mo, W, Ru, Rh or Ir, nor of an exchange between centres, a silylation, an addition to an oxo or a transfer of O.", "In 47 random cases with a rate, most of them small, a separate search from other random starts gave one over ten times higher in 1 (2%), by 300,000 times, and over ten times lower in 2.", "DFT refines only the potential's lowest saddle for a stage, unless that fails. "], "molecules": {"SnCl4": {"spin": "singlet", "reacting_bonds": ["Sn–Cl 2.28 Å, order 1.04"], "charges_e": ["Sn +0.56"], "dipole_D": 0.02, "symmetry_number": 12}, "BBr3": {"spin": "singlet", "reacting_bonds": ["B–Br 1.89 Å, order 1.38"], "charges_e": ["B +0.09"], "dipole_D": 0.0, "symmetry_number": 6}, "SnBrCl3": {"spin": "singlet", "reacting_bonds": ["Sn–Br 2.41 Å, order 1.06"], "charges_e": ["Sn +0.53"], "dipole_D": 0.54, "symmetry_number": 3}, "BBr2Cl": {"spin": "singlet", "reacting_bonds": ["B–Cl 1.73 Å, order 1.36"], "charges_e": ["B +0.11"], "dipole_D": 0.04, "symmetry_number": 2}}, "reaction_enthalpy_at_298_K_kJ_mol": {"ωB97M-V": -25.7, "PW6B95-D3(BJ)": -26.3, "PBE0-D3(BJ)": -25.8, "r²SCAN-D4": -25.2, "CCSD(T)": -23.0, "range": "3.3 kJ/mol, 13% of their mean size", "signs": "agree"}, "of_which_zero_point_kJ_mol": 0.4, "reaction_entropy_at_298_K_J_mol_K": 19.0, "ωB97M-V_reaction_free_energy_at_1_bar_kJ_mol": {"100 °C": -32.7, "200 °C": -34.4, "300 °C": -36.1, "400 °C": -37.8}, "paths": [{"whole_spin": "singlet", "tries": 192, "path": "The lowest found. A lower one may exist.", "stages": [{"saddle_between": "an intermediate with both the old and the new bonds and the products' complex, by descents in DFT", "imaginary_mode_cm-1": "22i", "enthalpy_over_the_free_reactants_at_298_K_kJ_mol": {"ωB97M-V": 44.4, "PW6B95-D3(BJ)": 42.7, "PBE0-D3(BJ)": 36.3, "r²SCAN-D4": 44.5, "CCSD(T)": 45.7, "range": "9.4 kJ/mol, 22% of their mean size", "signs": "agree"}, "of_which_zero_point_kJ_mol": 1.8, "entropy_at_298_K_J_mol_K": -172.3, "parting": ["Sn–Cl 2.50 Å, order 0.60", "B–Br 2.08 Å, order 0.87"], "forming": ["Sn–Br 2.68 Å, order 0.59", "B–Cl 1.95 Å, order 0.82"], "charge_on_the_first_reactants_atoms_e": 0.1, "structure_Å": "Sn 0.00 0.00 0.00; Cl -0.85 1.40 -1.60; Cl 2.22 -0.44 -0.15; Cl -0.24 1.37 1.83; Cl -1.01 -1.80 1.42; Br 0.82 -4.17 0.38; B -0.84 -3.21 0.09; Br -0.70 -2.02 -1.62; Br -2.47 -4.26 0.05"}]}], "rates": {"°C": [100, 200, 300, 400], "log10_rate_constant_cm3_per_molecule_and_s": {"ωB97M-V": [-21.7, -20.3, -19.3, -18.6], "PW6B95-D3(BJ)": [-21.5, -20.1, -19.2, -18.5], "PBE0-D3(BJ)": [-20.6, -19.4, -18.6, -18.0], "r²SCAN-D4": [-21.7, -20.3, -19.3, -18.7], "CCSD(T)": [-21.9, -20.4, -19.5, -18.7], "range": [1.3, 1.0, 0.9, 0.7]}, "ωB97M-V_log10_chance_per_collision": [-12.0, -10.6, -9.7, -9.1], "ωB97M-V_limited_at_300_°C_by": "a saddle", "ωB97M-V_tunnelling_factor_at_the_highest_saddle": [1.0, 1.0, 1.0, 1.0]}, "doubts": ["Some of these results are doubtful; see the notes after them."], "notes_on_the_results": {"doubts": ["In DFT the singlet path stops at an intermediate, and the rest of the way wasn't followed, so a higher saddle may have been missed."]}, "run_times": ["search over shapes, conformers and spins, with the learned potential OrbMol-v2, 4 runs (4 to 5 atoms): 12 to 20 s each on 4 vCPUs (AMD EPYC, Intel Xeon).", "ωB97X-D3(BJ) relaxations and vibrations, and single points in four functionals, in PySCF, 4 runs (4 to 5 atoms): 113 to 281 s each on 8 vCPUs (AMD EPYC, Intel Xeon).", "search for a reaction's path, with the learned potential OrbMol-v2, 2 runs (9 atoms): 176 to 358 s each on 16 vCPUs (AMD EPYC).", "ωB97X-D3(BJ) saddle search and vibrations, and single points in four functionals, in PySCF (9 atoms): 6,960 s on 16 vCPUs (AMD EPYC).", "CCSD(T) in a triple-zeta basis, and MP2 in that and a quadruple-zeta one, in PySCF (9 atoms): 5,121 s on 32 vCPUs (Intel Xeon).", "CCSD(T) in a triple-zeta basis, and MP2 in that and a quadruple-zeta one, in PySCF, 4 runs (4 to 5 atoms): 172 to 334 s each on 8 vCPUs (AMD EPYC)."]}